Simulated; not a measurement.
{"property": "how strain changes a point defect's energies", "host": "silicon", "formula": "Si", "defect": "Zn on a site of Si paired with an interstitial Fe", "symbol": "Zn_Si–Fe_i", "method": "Plane-wave PAW DFT, in a supercell of 256 sites with one k-point away from Γ, Gaussian smearing of 0.01 eV and no symmetry, at 0 K and without vibrations, dispersion or spin–orbit coupling. Each charge starts from its own lowest site, structure and spin, which a search of many sites, rebonded shapes and random moves had found in r²SCAN and HSE06, without strain and with an older build. HSE06 relaxed the atoms to 0.005 eV/Å without strain, and to 0.01 at each strain of the series. DD-r²SCAN and r²SCAN each moved the atoms again, without strain. Each method has its own lattice and elastic constants, and its cutoff's middle is 390 eV in HSE06, 570 eV in DD-r²SCAN and 570 eV in r²SCAN. DD-r²SCAN is a dielectric-dependent global hybrid on r²SCAN, whose 8.5% of exact exchange is the inverse of r²SCAN's optical permittivity. G₀W₀ gives only the slope of the host's gap, on r²SCAN's orbitals and lattice and among 6×6×6 k-points, and warned that its gap or screening isn't converged. Each relaxed cell was searched for lower electronic states, with an open shell's net spin held. A strained one starts from the unstrained structure and magnetic order, so another form may come lower under strain. Dipoles come from the stress less the perfect supercell's, averaged over the defect's own symmetry. Charged formation energies have Kumagai and Oba's correction, with r²SCAN's static permittivity and its slope in the strain. Their dipoles take the band edge's own slope, in place of the program's estimated offset.", "known_error": "Against measurements, and as a share of their mean size, HSE06 missed the volumes of 12 dopants in Si, Ge, GaAs and diamond by 20% on average, the pressure shifts of 16 levels in Si, Ge, GaAs and InP by 19%, and the traceless dipoles of 6 defects in Si and diamond by 26%, with every clear sign right. Most of those levels' shifts are largely the band's own. No other host was checked, and so no oxide or nitride.", "definitions": "Strain and stress are positive in tension. The conventional cell's a lies along x and its b in the plane of x and y, and tensors are listed as xx, yy, zz, yz, xz and xy. The elastic dipole is minus the formation energy's slope in the strain, with the atoms' chemical potentials fixed. The relaxation volume is that energy's slope in the pressure, where 1 Å³ is 6.24 meV/GPa. It's the crystal's change of volume at a fixed number of sites. An atom's listed neighbours are only its nearest, and may leave out bonds that are over about a tenth longer. A charged defect's values depend on where its electrons go, and have the Fermi level tied to the valence band's top unless they name the conduction band. Where a strain splits either edge, dipoles and slopes take its mean, while the series takes the highest valence state and the lowest conduction one. Under biaxial strain the crystal is a film on the named plane with a free face, and under uniaxial stress a bar along the named direction with free sides, both by linear elasticity. Slopes are for the printed orientation under each equivalent plane or direction. The series takes at each sign the one that lowers the energy most, as if the defect could turn. Each charge is oriented and turned by itself, so the difference of two charges' printed slopes needn't be a level's.", "notes": [], "host_crystal": {"space_group": "Fd-3m", "a_b_c_Å": {"HSE06": [5.439, 5.439, 5.439], "DD-r²SCAN": [5.438, 5.438, 5.438], "r²SCAN": [5.444, 5.444, 5.444]}, "volume_per_atom_Å3": {"HSE06": 20.11, "DD-r²SCAN": 20.1, "r²SCAN": 20.17}, "bulk_modulus_GPa": {"HSE06": 98, "DD-r²SCAN": 99, "r²SCAN": 97}, "elastic_constants_in_HSE06_GPa": {"C11": 169, "C12": 63, "C44": 81}, "band_gap_eV": {"HSE06": 1.14, "DD-r²SCAN": 1.13, "r²SCAN": 0.77}, "gap_under_pressure_meV_per_GPa": {"HSE06": -17.8, "DD-r²SCAN": -17.0, "r²SCAN": -17.7, "G₀W₀": -15.4}, "dipole_to_add_per_unit_charge_for_the_conduction_band_in_HSE06_eV": [-1.7, -1.7, -1.7, 0.0, 0.0, 0.0]}, "states": [{"charge": 0, "net_spin_μB": 4, "structure_in_HSE06": {"point_group_within_0.04_Å": "m", "in_words": "One Fe lies between the sites, with 1 Zn at 2.41 Å and 7 Si at 2.48 to 2.75 Å. One Zn has 4 Si at 2.28 to 2.47 Å and 1 Fe at 2.41 Å, and lies 0.23 Å from a site of Si, which in the perfect crystal has 4 neighbours at a mean 2.35 Å. The largest moments, in μB, are 3.09 on Fe.", "nearest_atoms_Å": ["Fe 0.66 -0.76 -0.66", "Zn -0.66 0.76 0.66", "Si -2.00 2.04 2.00", "Si 0.83 1.96 -0.83", "Si 0.82 -0.79 1.90", "Si -1.89 -0.79 -0.82", "Si 2.26 -2.18 0.59", "Si -0.59 -2.19 -2.27", "Si 2.21 0.64 -2.21", "Si 0.82 -3.50 -0.82"]}, "Bader_charges_and_volumes_in_HSE06": "Fe +0.58 e and 12.3 Å³; Zn +0.09 e and 16.6 Å³", "elastic_dipole_eV": {"HSE06": [5.1, 5.1, 5.1, 1.0, -1.8, -1.0], "DD-r²SCAN": [3.9, 4.0, 3.9, 0.8, -1.9, -0.8], "r²SCAN": [3.0, 3.0, 3.0, 0.6, -1.7, -0.6]}, "relaxation_volume_Å3": {"HSE06": 8.3, "DD-r²SCAN": 6.3, "r²SCAN": 5.0}, "slopes_of_the_formation_energy": {"meV_per_%_of_biaxial_strain": {"(0 0 1), (0 1 0), (1 0 0)": {"HSE06": -64, "DD-r²SCAN": -50, "r²SCAN": -38}}, "meV_per_%_of_strain_under_uniaxial_stress": {"[1 1 0], [0 1 -1]": {"HSE06": -19, "DD-r²SCAN": -15, "r²SCAN": -12}, "[1 -1 0], [0 1 1]": {"HSE06": -41, "DD-r²SCAN": -32, "r²SCAN": -24}, "[1 0 -1]": {"HSE06": -49, "DD-r²SCAN": -43, "r²SCAN": -37}, "[1 0 1]": {"HSE06": -11, "DD-r²SCAN": -3, "r²SCAN": 0}}}}, {"charge": -1, "net_spin_μB": 3, "structure_in_HSE06": {"point_group_within_0.04_Å": "3m", "in_words": "One Fe lies between the sites, with 1 Zn at 2.46 Å, 3 Si at 2.46 Å, 3 Si at 2.64 to 2.65 Å and 3 Si at 2.80 Å. One Zn has 4 Si at 2.28 to 2.42 Å and 1 Fe at 2.46 Å, and lies 0.21 Å from a site of Si, which in the perfect crystal has 4 neighbours at a mean 2.35 Å. The largest moments, in μB, are 2.69 on Fe.", "nearest_atoms_Å": ["Fe 0.71 -0.71 -0.71", "Zn -0.71 0.71 0.71", "Si -2.03 2.03 2.03", "Si -1.94 -0.77 -0.77", "Si 0.77 1.94 -0.77", "Si 0.77 -0.77 1.93", "Si 2.17 0.63 -2.17", "Si 2.17 -2.17 0.63", "Si -0.63 -2.17 -2.17", "Si 0.76 -0.76 -3.51", "Si 0.76 -3.51 -0.76", "Si 3.51 -0.76 -0.76"]}, "Bader_charges_and_volumes_in_HSE06": "Fe +0.41 e and 12.6 Å³; Zn +0.09 e and 16.3 Å³", "elastic_dipole_eV": {"HSE06": [3.8, 3.8, 3.8, 0.8, -0.8, -0.8], "DD-r²SCAN": [2.8, 2.8, 2.8, 0.7, -0.7, -0.7], "r²SCAN": [1.9, 1.9, 1.9, 0.6, -0.6, -0.6]}, "relaxation_volume_Å3": {"HSE06": 6.2, "DD-r²SCAN": 4.5, "r²SCAN": 3.2}, "relaxation_volume_with_the_Fermi_level_at_the_conduction_band_Å3": {"HSE06": 9.1, "DD-r²SCAN": 7.2, "r²SCAN": 6.0}, "slopes_of_the_formation_energy": {"meV_per_%_of_biaxial_strain": {"(0 0 1), (0 1 0), (1 0 0)": {"HSE06": -48, "DD-r²SCAN": -35, "r²SCAN": -24}}, "meV_per_%_of_strain_under_uniaxial_stress": {"[1 1 0], [1 0 1], [0 1 -1]": {"HSE06": -13, "DD-r²SCAN": -9, "r²SCAN": -5}, "[1 -1 0], [1 0 -1], [0 1 1]": {"HSE06": -31, "DD-r²SCAN": -24, "r²SCAN": -18}}}}], "levels": [{"transition": "(0/-1)", "above_the_valence_band_eV": {"HSE06": 0.78, "DD-r²SCAN": 0.7, "r²SCAN": 0.5}, "growth_of_its_distance_from_the_valence_band_meV_per_GPa": {"HSE06": -13, "DD-r²SCAN": -11, "r²SCAN": -11}, "growth_of_its_distance_from_the_conduction_band_meV_per_GPa": {"HSE06": -5, "DD-r²SCAN": -6, "r²SCAN": -6}}], "agreement_of_the_methods": "Each of the defect's volumes and slopes has 3 methods. Of the 13 that aren't close to zero, they differ on the sign of 1 (the uniaxial slope for the charge 0 on [1 0 1]), and their range is a median 40% of the largest size. They agree on the order of the charges' volumes.", "series_in_HSE06": {"hydrostatic_pressure": {"volume_change_%": [-1.5, 0.0, 1.5], "pressure_GPa": [1.52, 0.0, -1.42], "band_gap_eV": [1.109, 1.136, 1.162], "charge_0": {"change_in_formation_energy_meV": [77, 0, -76], "mean_distance_from_Fe_to_its_1_nearest_Zn_Å": [2.403, 2.407, 2.411], "mean_distance_from_Zn_to_its_4_nearest_Si_Å": [2.401, 2.415, 2.429]}, "charge_-1": {"change_in_formation_energy_meV": [57, 0, -58], "mean_distance_from_Fe_to_its_1_nearest_Zn_Å": [2.451, 2.457, 2.463], "mean_distance_from_Zn_to_its_4_nearest_Si_Å": [2.373, 2.386, 2.399]}, "(0/-1)_above_the_valence_band_eV": [0.757, 0.776, 0.795]}, "biaxial_strain_on_(0 0 1)_unless_another_is_named": {"strain_%": [-2.0, -1.0, 0.0, 1.0, 2.0], "stress_GPa": [-3.92, -1.9, 0.0, 1.8, 3.49], "volume_change_per_unit_strain": 1.26, "band_gap_eV": [0.89, 1.015, 1.136, 0.965, 0.799], "rise_of_the_valence_top_beyond_its_mean_slope_meV": [97, 46, 0, 86, 169], "what_spin–orbit_coupling_would_add_to_that_rise_meV": [0, 0, 0, -14, -16], "charge_0": {"plane": ["(0 1 0)", "(0 1 0)", null, "(0 0 1)", "(0 0 1)"], "change_in_formation_energy_meV": [117, 61, 0, -67, -140], "mean_distance_from_Fe_to_its_1_nearest_Zn_Å": [2.408, 2.407, 2.407, 2.412, 2.418], "mean_distance_from_Zn_to_its_4_nearest_Si_Å": [2.393, 2.403, 2.415, 2.427, 2.44]}, "charge_-1": {"change_in_formation_energy_meV": [-9, 0, 0, -136, -274], "mean_distance_from_Fe_to_its_1_nearest_Zn_Å": [2.448, 2.452, 2.457, 2.461, 2.467], "mean_distance_from_Zn_to_its_4_nearest_Si_Å": [2.366, 2.375, 2.386, 2.397, 2.41]}, "(0/-1)_above_the_valence_band_eV": [0.651, 0.715, 0.776, 0.708, 0.642]}, "uniaxial_stress_along_[1 1 0]_unless_another_is_named": {"strain_%": [-1.0, 0.0, 1.0], "stress_GPa": [-1.76, 0.0, 1.7], "volume_change_per_unit_strain": 0.59, "band_gap_eV": [1.027, 1.136, 1.048], "rise_of_the_valence_top_beyond_its_mean_slope_meV": [74, 0, 40], "what_spin–orbit_coupling_would_add_to_that_rise_meV": [-13, 0, -5], "charge_0": {"direction": ["[1 0 1]", null, "[1 0 -1]"], "change_in_formation_energy_meV": [8, 0, -50], "mean_distance_from_Fe_to_its_1_nearest_Zn_Å": [2.408, 2.407, 2.408], "mean_distance_from_Zn_to_its_4_nearest_Si_Å": [2.412, 2.415, 2.423]}, "charge_-1": {"direction": ["[1 1 0]", null, "[1 -1 0]"], "change_in_formation_energy_meV": [-62, 0, -72], "mean_distance_from_Fe_to_its_1_nearest_Zn_Å": [2.458, 2.457, 2.462], "mean_distance_from_Zn_to_its_4_nearest_Si_Å": [2.382, 2.386, 2.392]}, "(0/-1)_above_the_valence_band_eV": [0.706, 0.776, 0.755]}}, "run_times": ["HSE06 relaxation and search for lower states of the perfect supercell, in the DFT code (256 atoms): 30 s on one H200.", "HSE06 relaxation and search for lower states, in the DFT code, 2 runs (257 atoms): 68 to 73 s each on one H100.", "HSE06 relaxations and searches for lower states under strain of the perfect supercell, in the DFT code, 3 runs (256 atoms): 59 to 105 s each on one H100.", "HSE06 relaxations and searches for lower states under strain of the perfect supercell, in the DFT code, 4 runs (256 atoms): 56 to 65 s each on one H200.", "HSE06 relaxations and searches for lower states under strain, in the DFT code, 2 runs (257 atoms): 525 to 555 s each on one H100.", "DD-r²SCAN relaxation and search for lower states of the perfect supercell, in the DFT code (256 atoms): 62 s on one H200.", "DD-r²SCAN relaxation and search for lower states, in the DFT code, 2 runs (257 atoms): 114 to 123 s each on one H100.", "r²SCAN relaxation and search for lower states of the perfect supercell, in the DFT code (256 atoms): 229 s on 16 vCPUs (AMD EPYC).", "r²SCAN relaxation and search for lower states, in the DFT code, 2 runs (257 atoms): 1,497 to 1,568 s each on 16 vCPUs (Intel Xeon)."]}